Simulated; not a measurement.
{"subject": "a clean grain boundary", "material": "TiN (rock salt)", "boundary": "Σ11 (441)/(-2-25)[1-10] asymmetric tilt boundary", "method": "Plane-wave PAW DFT in our DFT code, at 0 K, without vibrations or spin–orbit coupling. The cell is a periodic bicrystal of 152 atoms, with two equivalent boundaries about 15 Å apart. r²SCAN relaxed its atoms (to 0.01 eV/Å, from a shaken start in place of the program's test for saddles) and its third vector, with the other two held at r²SCAN's bulk lattice. The boundary's energy is the bicrystal's excess over the perfect crystal, on the same k-points in the plane. The work of separation is the energy to part one boundary into two faces in 2 times its repeat, so it has no plastic work and no larger reconstruction. The faces are as the cut leaves them, and may keep part of the boundary. They may also be rough, or rebuild within that repeat as they relax. r²SCAN relaxed the faces on a coarser mesh, and their energy is on one as fine as the bicrystal's. Wherever its k-points in the plane aren't the bicrystal's, the work counts from a further single point of the bicrystal on them. The values in PBEsol and RPBE are single points on r²SCAN's structures, scaled evenly to each method's own bulk volume. The bicrystal's mesh has 72 k-points, a Gaussian smearing of 0.15 eV is extrapolated to none, and the smooth cutoff's middle is 510 eV in r²SCAN, 480 eV in PBEsol and 480 eV in RPBE. The search for lower electronic states was on for these energies.", "search": "Potentials only proposed the structures. 912 trials, many with annealing, varied the grains' slide and the boundary's number of atoms, in one coincidence cell alone, at the crystal's own composition. Most ran on the learned potential NEP89, and the learned potential PET-MAD ranked the best. The first two searches, which were independent, ended on the same energy. r²SCAN relaxed 3 candidates, and this is the lowest that ended soundly, or the simplest within 0.003 J/m² plus 0.7% of it. The cut is the weaker in r²SCAN of the two weakest that the potential found in 813 trials, in the boundary's own repeat and a larger one. It tried flat and wavy cuts, and others from annealing which side each atom goes to, on a fitted count of broken bonds.", "lab_check": "Our energies of conducting compounds' boundaries have no lab check, as we found no usable measurement.", "our_tests": "These are of samples from all our crystals. Of 62 boundaries searched again, about three times as long and from other seeds, 4 fell by 3 to 5% in energy and no other by over 1%. In 30, grains 1.7 times as thick changed the energy by 1.3% on average (at most 6.5%), and the excess volume by 0.03 Å (10% of its mean). Relaxing 13 again, with no symmetry and the program's own tolerances and test for saddles, left 12 within 0.5%, while one grain of the other transformed. On six, VASP's r²SCAN was within 3% of our DFT code's in the work of separation, and in the energy within 4%, or 0.003 J/m² for a twin of 0.02.", "doubts": ["Its work of separation is an upper bound, as a larger repeat or a further search may find a weaker cut."], "geometry": {"disorientation_deg": 50.5, "lower_grain's_directions": {"x": "[1-10]", "y": "[11-8]"}, "r²SCAN_lattice_constants_A": [4.232, 4.232, 4.232], "in_series": ["the misorientation of the (113) twin, on other planes through [1-10], at 54.7° (the plane's inclination to (113))"]}, "boundary_energy_J_m2": {"r²SCAN": 2.513, "PBEsol": 2.693, "RPBE": 2.152}, "work_of_separation_J_m2": {"r²SCAN": 3.15, "PBEsol": 3.26, "RPBE": 2.37}, "agreement": "The methods agree on the sign of the boundary's energy, and span 22% of r²SCAN's value. The methods agree on the sign of the work of separation, and span 28% of r²SCAN's value.", "r²SCAN_plain_faces": {"about": "r²SCAN relaxed the perfect crystal's slab, 14 Å thick or more and in its smallest repeat, at the flat cut on this plane that the potential found weakest. Where the grains' planes differ, it's the mean of their two slabs. The work to those faces is the work of that cleaving less the boundary's energy.", "work_of_cleaving_the_perfect_crystal_J_m2": 5.84, "work_of_separation_to_those_faces_J_m2": 3.32}, "r²SCAN_form": {"about": "A bond joins unlike atoms within 2.64 Å, so any between like atoms go uncounted. An atom is disturbed if its nearest shells, of twelve or more atoms, lie, as a root mean square, over a tenth of the shortest bond from their places in either grain. A hole's radius is the distance from its middle to the nearest nucleus. Counts are for one boundary.", "excess_volume_A3_per_A2": 0.57, "repeat_in_coincidence_cells": 1, "repeat's_area_A2": 51.4, "the_boundary's_plane_is": "no mirror or glide plane", "disturbed_atoms_per_nm2": 58.3, "net_bonds_missing_per_nm2": 19.4, "bonds_cut_in_separation_per_nm2": 22.4, "shortest_distances_A": {"bicrystal": {"N–N": 2.53, "N–Ti": 1.9, "Ti–Ti": 2.73}, "bulk": {"N–N": 2.99, "N–Ti": 2.12, "Ti–Ti": 2.99}}, "roomiest_hole's_radius_A": {"bicrystal": 2.08, "bulk": 1.83}}, "r²SCAN_sites": {"about": "The 12 most disturbed of the boundary's unlike sites, and then the bulk's.", "columns": ["element", "height_over_the_boundary_A", "in_each_repeat", "bonds", "shortest_bond_A", "mean_bond_A", "voronoi_volume_A3", "bader_charge_e"], "rows": [["N", 0.6, 1, 4, 1.94, 2.02, 12.0, -1.59], ["Ti", 0.75, 1, 5, 1.9, 2.03, 10.0, 1.74], ["Ti", -0.39, 1, 5, 2.06, 2.16, 11.2, 1.52], ["N", -1.21, 1, 5, 1.99, 2.11, 11.7, -1.75], ["Ti", -0.84, 1, 5, 2.0, 2.17, 11.8, 1.56], ["N", -0.89, 1, 4, 1.99, 2.05, 11.4, -1.62], ["Ti", -1.87, 1, 4, 1.99, 2.03, 11.3, 1.26], ["N", -0.53, 1, 6, 2.05, 2.16, 9.9, -1.81], ["Ti", 0.75, 1, 4, 2.08, 2.14, 13.3, 1.45], ["Ti", -0.17, 1, 5, 2.01, 2.09, 11.5, 1.73], ["N", 0.65, 1, 5, 1.95, 2.05, 9.6, -1.64], ["Ti", 2.39, 1, 6, 1.94, 2.13, 9.6, 2.0], ["Ti", "bulk", null, 6, 2.12, 2.12, 9.5, 1.83], ["N", "bulk", null, 6, 2.12, 2.12, 9.5, -1.83]]}, "r²SCAN_other_forms": [{"repeat_in_coincidence_cells": 1, "boundary_energy_J_m2": 2.524, "excess_volume_A3_per_A2": 0.55}, {"repeat_in_coincidence_cells": 1, "boundary_energy_J_m2": 2.542, "excess_volume_A3_per_A2": 0.54}], "r²SCAN_structure": {"about": "The relaxed bicrystal, in Cartesian Å. One boundary lies at z = 14.56, and the other at about 0.", "cell": [[2.993, 0.0, 0.0], [0.0, 17.191, 0.0], [0.0, -6.475, 29.127]], "atoms": ["Ti 1.50 5.41 0.47", "Ti 0.00 12.21 0.69", "N 1.50 3.30 0.83", "Ti 1.50 0.79 1.14", "N 0.00 9.53 1.19", "N 1.50 16.02 1.51", "Ti 0.00 7.57 1.53", "N 0.00 5.47 2.00", "Ti 1.50 14.14 2.18", "N 1.50 12.04 2.26", "Ti 0.00 3.45 2.26", "N 0.00 1.24 2.53", "Ti 1.50 9.93 2.56", "N 1.50 7.83 2.98", "Ti 0.00 16.38 3.01", "Ti 1.50 5.76 3.42", "N 0.00 14.33 3.50", "N 1.50 3.64 3.74", "Ti 0.00 12.23 3.76", "Ti 1.50 1.51 4.02", "N 0.00 10.18 4.06", "Ti 0.00 8.11 4.46", "N 1.50 -0.52 4.49", "N 0.00 6.00 4.86", "Ti 1.50 14.60 4.92", "Ti 0.00 3.89 5.23", "N 1.50 12.50 5.26", "N 0.00 1.81 5.54", "Ti 1.50 10.41 5.56", "N 1.50 8.34 5.95", "Ti 0.00 -0.24 5.98", "Ti 1.50 6.26 6.32", "N 0.00 14.85 6.38", "N 1.50 4.17 6.68", "Ti 0.00 12.75 6.74", "Ti 1.50 2.09 7.03", "N 0.00 10.67 7.06", "N 1.50 0.00 7.43", "Ti 0.00 8.60 7.43", "N 0.00 6.52 7.81", "Ti 1.50 15.10 7.83", "Ti 0.00 4.44 8.12", "N 1.50 13.02 8.19", "N 0.00 2.34 8.48", "Ti 1.50 10.94 8.55", "Ti 0.00 0.24 8.89", "N 1.50 8.85 8.91", "Ti 1.50 6.78 9.31", "N 0.00 -1.81 9.33", "N 1.50 4.69 9.61", "Ti 0.00 13.31 9.64", "Ti 1.50 2.59 9.94", "N 0.00 11.19 10.01", "N 1.50 0.52 10.37", "Ti 0.00 9.08 10.40", "N 0.00 7.02 10.80", "Ti 1.50 -1.51 10.85", "Ti 0.00 4.96 11.11", "N 1.50 13.56 11.12", "N 0.00 2.86 11.36", "Ti 1.50 11.43 11.45", "Ti 0.00 0.82 11.86", "N 1.50 9.36 11.89", "Ti 1.50 7.27 12.31", "N 0.00 -1.24 12.33", "N 1.50 5.15 12.61", "Ti 0.00 13.74 12.60", "Ti 1.50 3.05 12.69", "N 0.00 11.72 12.87", "Ti 0.00 9.62 13.33", "N 1.50 1.18 13.36", "N 0.00 7.66 13.67", "Ti 1.50 -0.79 13.72", "N 1.50 13.89 14.03", "Ti 0.00 4.98 14.18", "Ti 1.50 11.78 14.40", "N 0.00 10.67 15.17", "N 1.50 5.93 15.22", "Ti 1.50 2.31 15.31", "Ti 0.00 -2.71 15.31", "Ti 0.00 7.30 15.70", "N 1.50 -1.34 15.80", "N 0.00 3.56 16.04", "N 1.50 8.49 16.49", "Ti 0.00 -0.12 16.55", "Ti 1.50 4.82 16.82", "Ti 0.00 9.91 16.95", "N 0.00 -3.65 16.96", "N 1.50 1.23 17.15", "N 0.00 6.17 17.58", "Ti 1.50 -2.42 17.68", "Ti 0.00 2.49 17.92", "N 1.50 11.07 17.92", "Ti 1.50 7.46 18.35", "N 0.00 -1.09 18.37", "Ti 0.00 12.38 18.56", "N 1.50 3.80 18.69", "N 0.00 8.76 19.02", "Ti 1.50 0.22 19.06", "Ti 0.00 5.11 19.42", "N 1.50 -3.51 19.43", "Ti 1.50 10.02 19.76", "N 0.00 1.48 19.80", "N 1.50 6.40 20.16", "Ti 0.00 -2.18 20.20", "N 0.00 11.34 20.48", "Ti 1.50 2.76 20.53", "Ti 0.00 7.69 20.88", "N 1.50 -0.87 20.91", "Ti 1.50 -4.55 21.21", "N 0.00 4.06 21.26", "N 1.50 8.99 21.62", "Ti 0.00 0.41 21.66", "N 0.00 -3.24 22.00", "Ti 1.50 5.36 22.00", "Ti 0.00 10.30 22.33", "N 1.50 1.72 22.37", "N 0.00 6.65 22.73", "Ti 1.50 -1.92 22.78", "N 1.50 11.59 23.08", "Ti 0.00 3.02 23.11", "Ti 1.50 7.96 23.46", "N 0.00 -0.62 23.51", "Ti 0.00 -4.29 23.79", "N 1.50 4.32 23.83", "N 0.00 9.23 24.19", "Ti 1.50 0.70 24.23", "N 1.50 -2.97 24.57", "Ti 0.00 5.60 24.57", "Ti 1.50 10.50 24.93", "N 0.00 1.96 24.98", "N 1.50 6.92 25.31", "Ti 0.00 -1.67 25.43", "N 0.00 -5.39 25.63", "Ti 1.50 3.25 25.64", "N 1.50 -0.35 26.07", "Ti 0.00 8.22 26.07", "Ti 1.50 -4.05 26.31", "N 0.00 4.55 26.41", "N 1.50 9.49 26.85", "N 0.00 -2.82 27.03", "Ti 0.00 0.81 27.04", "Ti 1.50 5.90 27.17", "Ti 0.00 10.84 27.44", "N 1.50 2.22 27.50", "N 0.00 7.16 27.95", "N 1.50 -5.13 28.20", "Ti 0.00 3.42 28.29", "Ti 0.00 -3.76 28.68", "Ti 1.50 8.41 28.68", "N 1.50 4.78 28.78", "N 0.00 0.04 28.82"]}, "notes_on_the_results": {"doubts": ["In r²SCAN, PBEsol and RPBE the cleaved cell is spin-polarised."]}, "run_times": ["search for the boundary's low forms, on the learned potential NEP89 (in LAMMPS) and the learned potential PET-MAD, 2 runs: 550 to 985 s each on 16 vCPUs (AMD EPYC, Intel Xeon).", "r²SCAN relaxation of the bulk, in our DFT code (2 atoms): 16 s on 16 vCPUs (AMD EPYC).", "r²SCAN relaxation of one form of the boundary, with single points of it and of the perfect crystal, in our DFT code, 3 runs (152 to 154 atoms): 266 to 1,373 s each on 32 vCPUs (AMD EPYC, Intel Xeon).", "r²SCAN single points of the bicrystal and the perfect crystal, in our DFT code (152 atoms): 1,465 s on 32 vCPUs (AMD EPYC).", "search for the weakest cut, on the learned potential PET-MAD, 2 runs (152 to 304 atoms): 131 to 346 s each on 16 vCPUs (AMD EPYC, Intel Xeon).", "r²SCAN relaxation and single point of the cleaved cell, in our DFT code, 2 runs (152 atoms): 15,052 to 20,835 s each on 32 vCPUs (Intel Xeon).", "search for the weakest cut, by annealing on broken bonds and then on the learned potential PET-MAD, 2 runs (152 to 304 atoms): 291 to 681 s each on 16 vCPUs (AMD EPYC, Intel Xeon).", "r²SCAN relaxation and single point of the cleaved cell, in our DFT code, 4 runs (78 to 304 atoms): 107 to 1,491 s each on one H100.", "r²SCAN single point of the bicrystal, on the k-points of its wider cleaved cell, in our DFT code (152 atoms): 42 s on one H100.", "PBEsol relaxation of the bulk, in our DFT code (2 atoms): 14 s on 16 vCPUs (AMD EPYC).", "PBEsol single points of the bicrystal and the perfect crystal, in our DFT code (152 atoms): 50 s on one H100.", "PBEsol single point of the cleaved cell, in our DFT code (304 atoms): 182 s on one H100.", "PBEsol single point of the bicrystal, on the k-points of its wider cleaved cell, in our DFT code (152 atoms): 24 s on one H100.", "RPBE relaxation of the bulk, in our DFT code (2 atoms): 17 s on 16 vCPUs (AMD EPYC).", "RPBE single points of the bicrystal and the perfect crystal, in our DFT code (152 atoms): 44 s on one H100.", "RPBE single point of the cleaved cell, in our DFT code (304 atoms): 220 s on one H100.", "RPBE single point of the bicrystal, on the k-points of its wider cleaved cell, in our DFT code (152 atoms): 26 s on one H100.", "r²SCAN single points of the bicrystal and the perfect crystal, in our DFT code, 2 runs (78 to 154 atoms): 149 to 166 s each on one H100.", "search for the perfect crystal's weakest flat cut, on the learned potential PET-MAD (78 atoms): 69 s on 8 vCPUs (AMD EPYC)."]}